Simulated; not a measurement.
{"title": "Ordered monolayers of R–PO(OH)₂ (R = 12,12,12-trifluorododecyl) on bare Ta(110)", "method": "Plane-wave PAW DFT in VASP 6.6.1, at 0 K with no vibrations. rev-vdW-DF2 relaxed the structures, and r²SCAN+rVV10, optB88-vdW and BEEF-vdW are single points on those. The three vdW-DFs use VASP's recommended PAW datasets at 500 eV, and r²SCAN+rVV10 harder ones at 600 eV. The single points have real-space projectors, a dipole correction and on a metal a finer mesh of k-points than the relaxations. Smearing is Gaussian, of 0.15 eV on a metal and otherwise 0.03, and energies are extrapolated to none. At each density, rigid molecules with extended chains were packed from random starts, the learned potential PET-MAD-S with D3 relaxed and varied the best of those, and DFT relaxed the lowest few. The free molecule is the lowest of up to four conformers, with its chain extended. A second search on the potential began from the lowest arrangements of the heads and their protons that it had found with ethyl tails.", "known_errors": "This kind of calculation missed our marks against measured monolayers, each of which was compared at its measured density, or else at the one with the lowest energy per molecule. For 33 layers the change of work function was off by 0.5 to 0.6 eV (69 to 87%, by the functional), mostly too negative, which is about as poor as guessing one value. Only 8 of those were measured from a clean face, and there rev-vdW-DF2 was off by 0.4 eV (56%). The tilts of 22 were off by 23° (109%), mostly too large. The thicknesses of 13 were off by 18%, and the densities of 18 by 19%, both mostly too small. The energies are unchecked. A second, harder search of 55 random layers found a packing over 0.1 eV lower for 3 of them, by up to 0.3 eV (16%). It moved their changes of work function, which depend strongly on the packing, by about 0.14 eV (12%) on average, and by up to 1.6 eV. Finer k-points moved 16 layers' energies by at most 0.02 eV (0.3% on average). The layer is a perfect crystal with at most three molecules in its cell, on a flat face. So small a cell can space the heads unevenly, which overstates a layer's crowding. A real layer has disordered chains, domains and pinholes, and may rebuild the face, as thiolates do on Cu, Ag and Au by binding adatoms. The search started from the stated form of the head, with acidic protons free to move, so another form may be lower. No barrier to forming the layer, or to its falling apart, was calculated. The energies leave out the entropy that a gas loses on binding, and any solvent, so they don't by themselves say which density forms. ", "face": {"name": "bare Ta(110)", "made": "The slab was cut from the bulk crystal, with 4 atomic layers. The lowest 2 are held at the bulk's places. It keeps the lattice constants of r²SCAN+rVV10, and was relaxed again in each layer's own cell."}, "molecule": {"formula": "C₁₂H₂₄F₃O₃P", "smiles": "OP(=O)(O)CCCCCCCCCCCC(F)(F)F", "R": "12,12,12-trifluorododecyl"}, "equation": "R–PO(OH)₂ → RPO₃H* + ½ H₂", "notation": "* marks what is on the face, and a negative energy is downhill from the clean face and the gas. A tilt is from the face's normal, and the thickness runs from the clean face's highest atom to each molecule's highest, both other than H, and is averaged over the cell's molecules. The change of work function is that of the vacuum level over the face, against that under the slab.", "layers": [{"molecules_per_nm²": 4.35, "area_per_molecule_Å²": 23.0, "molecules_in_the_cell": 1, "k_points": "8×10", "energy_of_the_equation_per_molecule_eV": {"rev-vdW-DF2": -4.0, "r²SCAN+rVV10": -4.24, "optB88-vdW": -4.59, "BEEF-vdW": -3.57}, "energy_per_area_in_rev-vdW-DF2_eV_per_nm²": -17.4, "change_of_work_function_eV": {"rev-vdW-DF2": -0.71, "r²SCAN+rVV10": -0.9, "optB88-vdW": -0.67, "BEEF-vdW": -0.62}, "work_function_of_the_clean_slab_eV": {"rev-vdW-DF2": 4.98, "r²SCAN+rVV10": 5.01, "optB88-vdW": 4.99, "BEEF-vdW": 5.01}, "tilt_of_each_tail_degrees": [37], "thickness_Å": 16.7, "gauche_bonds_within_the_cell's_tails": 0, "each_molecule's_bonds_to_the_face_Å": ["O–Ta 2.10, O–Ta 2.17"], "packings_relaxed_with_the_potential": 236, "DFT's_other_packings_above_it_eV_per_molecule": [0.0, 0.1]}, {"molecules_per_nm²": 3.72, "area_per_molecule_Å²": 26.8, "molecules_in_the_cell": 2, "k_points": "4×9", "energy_of_the_equation_per_molecule_eV": {"rev-vdW-DF2": -4.03, "r²SCAN+rVV10": -4.33, "optB88-vdW": -4.58, "BEEF-vdW": -3.52}, "energy_per_area_in_rev-vdW-DF2_eV_per_nm²": -15.0, "change_of_work_function_eV": {"rev-vdW-DF2": -0.89, "r²SCAN+rVV10": -1.07, "optB88-vdW": -0.86, "BEEF-vdW": -0.82}, "work_function_of_the_clean_slab_eV": {"rev-vdW-DF2": 5.02, "r²SCAN+rVV10": 5.0, "optB88-vdW": 4.98, "BEEF-vdW": 5.0}, "tilt_of_each_tail_degrees": [48, 47], "thickness_Å": 14.7, "gauche_bonds_within_the_cell's_tails": 0, "each_molecule's_bonds_to_the_face_Å": ["O–Ta 2.09, O–Ta 2.18", "O–Ta 2.27, O–Ta 2.28, O–Ta 2.30, O–Ta 2.32"], "packings_relaxed_with_the_potential": 234, "DFT's_other_packings_above_it_eV_per_molecule": [0.15, 0.32]}, {"molecules_per_nm²": 3.26, "area_per_molecule_Å²": 30.7, "molecules_in_the_cell": 1, "k_points": "7×8", "energy_of_the_equation_per_molecule_eV": {"rev-vdW-DF2": -4.31, "r²SCAN+rVV10": -4.71, "optB88-vdW": -4.81, "BEEF-vdW": -3.66}, "energy_per_area_in_rev-vdW-DF2_eV_per_nm²": -14.0, "change_of_work_function_eV": {"rev-vdW-DF2": -1.84, "r²SCAN+rVV10": -2.03, "optB88-vdW": -1.83, "BEEF-vdW": -1.79}, "work_function_of_the_clean_slab_eV": {"rev-vdW-DF2": 5.0, "r²SCAN+rVV10": 5.0, "optB88-vdW": 4.98, "BEEF-vdW": 5.0}, "tilt_of_each_tail_degrees": [54], "thickness_Å": 13.1, "gauche_bonds_within_the_cell's_tails": 0, "each_molecule's_bonds_to_the_face_Å": ["O–Ta 2.23, O–Ta 2.27, O–Ta 2.27, O–Ta 2.29"], "packings_relaxed_with_the_potential": 234, "DFT's_other_packings_above_it_eV_per_molecule": [0.0, 0.05]}], "between_the_densities": {"molecules_per_nm²_with_the_lowest_energy_per_molecule": {"rev-vdW-DF2": 3.26, "r²SCAN+rVV10": 3.26, "optB88-vdW": 3.26, "BEEF-vdW": 3.26}, "one_density_is_within_0.05_eV_of_the_lowest_in_every_method": true, "energy_of_each_added_molecule_eV": {"from 3.26 to 3.72 per nm²": {"rev-vdW-DF2": -2.1, "r²SCAN+rVV10": -1.7, "optB88-vdW": -3.0, "BEEF-vdW": -2.5}, "from 3.72 to 4.35 per nm²": {"rev-vdW-DF2": -3.8, "r²SCAN+rVV10": -3.8, "optB88-vdW": -4.7, "BEEF-vdW": -3.9}}, "note": "An added molecule's energy is a small difference between two layers, which magnifies their errors several times."}, "structure_of_one_layer": {"molecules_per_nm²": 4.35, "cell_Å": [[4.754, 2.689, 0.0], [-3.803, 2.689, 0.0], [0.0, 0.0, 42.0]], "atoms_Å": ["Ta 0.95 1.34 1.00 held", "Ta 1.90 2.69 3.33 held", "Ta -1.89 1.36 5.65", "Ta -0.95 2.70 8.12", "Ta 0.00 4.03 1.00 held", "Ta 0.00 0.00 3.33 held", "Ta 0.93 1.32 5.65", "Ta 1.90 2.69 7.73", "Ta -1.90 1.34 1.00 held", "Ta -0.95 2.69 3.33 held", "Ta -0.00 4.03 5.66", "Ta -0.01 -0.03 8.10", "O 4.57 2.74 10.25", "P 3.97 3.95 11.00", "O 3.98 5.26 10.21", "O 2.47 3.64 11.45", "C 4.93 4.14 12.51", "C 4.51 5.32 13.39", "C 5.54 5.57 14.50", "C 5.14 6.70 15.46", "C 6.22 6.99 16.51", "C 5.84 8.11 17.48", "C 6.93 8.40 18.51", "C 6.57 9.50 19.50", "C 7.69 9.78 20.52", "C 7.30 10.82 21.57", "C 8.40 10.99 22.62", "C 8.08 12.04 23.65", "F 9.08 12.19 24.56", "F 7.90 13.29 23.07", "F 6.93 11.77 24.34", "H 1.79 4.23 10.98", "H 5.97 4.28 12.15", "H 4.90 3.19 13.06", "H 4.42 6.23 12.77", "H 3.52 5.13 13.83", "H 5.69 4.64 15.08", "H 6.51 5.81 14.04", "H 4.19 6.43 15.97", "H 4.92 7.62 14.89", "H 7.16 7.26 15.99", "H 6.44 6.07 17.07", "H 5.61 9.03 16.92", "H 4.90 7.84 18.01", "H 7.87 8.67 17.98", "H 7.16 7.47 19.07", "H 5.65 9.22 20.04", "H 6.33 10.43 18.95", "H 8.60 10.11 19.98", "H 7.95 8.83 21.03", "H 7.11 11.79 21.07", "H 6.36 10.52 22.06", "H 9.36 11.27 22.16", "H 8.56 10.05 23.17"]}, "run_times": ["rev-vdW-DF2 relaxation of a molecule in VASP, with the learned potential PET-MAD-S choosing the steps, 4 runs (43 atoms): 434 to 1,027 s each on 32 vCPUs (AMD EPYC).", "single points of a molecule in VASP, in rev-vdW-DF2, optB88-vdW, BEEF-vdW (43 atoms): 532 s on 32 vCPUs (AMD EPYC).", "single points of a molecule in VASP, in r²SCAN+rVV10 (43 atoms): 418 s on 32 vCPUs (AMD EPYC).", "rev-vdW-DF2 relaxation of a molecule in VASP, with the learned potential PET-MAD-S choosing the steps (2 atoms): 160 s on 8 vCPUs (AMD EPYC).", "single points of a molecule in VASP, in rev-vdW-DF2, optB88-vdW, BEEF-vdW (2 atoms): 206 s on 8 vCPUs (AMD EPYC).", "single points of a molecule in VASP, in r²SCAN+rVV10 (2 atoms): 183 s on 8 vCPUs (AMD EPYC).", "search over packings with the learned potential PET-MAD-S and D3, 12 runs (24 to 58 atoms): 95 to 410 s each on 16 vCPUs (AMD EPYC, Intel Xeon).", "rev-vdW-DF2 relaxation in VASP, with the learned potential PET-MAD-S choosing the steps, 12 runs (54 to 112 atoms): 1,053 to 8,604 s each on 32 vCPUs (AMD EPYC, Intel Xeon).", "rev-vdW-DF2 relaxation in VASP, with the learned potential PET-MAD-S choosing the steps, 8 runs (12 to 28 atoms): 560 to 1,429 s each on 16 vCPUs (AMD EPYC, Intel Xeon).", "single points in VASP, in rev-vdW-DF2, optB88-vdW, BEEF-vdW, 4 runs (54 to 112 atoms): 2,100 to 6,469 s each on 32 vCPUs (AMD EPYC, Intel Xeon).", "single points in VASP, in r²SCAN+rVV10, 6 runs (12 to 112 atoms): 2,615 to 6,110 s each on 32 vCPUs (AMD EPYC).", "single points in VASP, in rev-vdW-DF2, with spin, 3 runs (54 to 112 atoms): 719 to 1,272 s each on 32 vCPUs (AMD EPYC, Intel Xeon).", "single points in VASP, in rev-vdW-DF2, optB88-vdW, BEEF-vdW, 4 runs (12 to 28 atoms): 1,809 to 4,325 s each on 16 vCPUs (AMD EPYC).", "search over packings with the learned potential PET-MAD-S and D3, 6 runs (52 to 112 atoms): 200 to 779 s each on 32 vCPUs (AMD EPYC, Intel Xeon)."]}